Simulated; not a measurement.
{"series": "The (11-21) twin boundary in WC type crystals", "what_changes": "the crystal", "about": "These values are gathered from the members' own records, and the series may have further members that aren't given here. A pair of members is compared in the methods that have both. The methods disagree on it if two put it in opposite orders, each by more than any stated margin, and it's otherwise too close to tell if one is within that margin. Signs are counted likewise. A percentage is null where the mean size is within the margin. Agreement between methods doesn't show that they're right.", "quantities": [{"quantity": "the boundary's energy, in J/m²", "methods_and_checks": [{"for": ["MoP", "TaN"], "about": "DFT at 0 K in the DFT code, on the lowest form that a search with potentials found, but for any that was set aside. r²SCAN relaxed it, and PBEsol and RPBE are single points, scaled to their own bulk volumes. The boundary has the crystal's own composition. The parted faces keep the boundary's repeat, or a small multiple of it, with no larger reconstruction, and may keep part of the boundary. A larger repeat or a further search may find a weaker cut. Our energies of conducting compounds' boundaries have no lab check, as we found no usable measurement."}, {"for": ["WC"], "about": "DFT at 0 K in the DFT code, on the lowest form that a search with potentials found, but for any that was set aside. r²SCAN relaxed it, and PBEsol and RPBE are single points, scaled to their own bulk volumes. The boundary has the crystal's own composition. The parted faces keep the boundary's repeat, with no larger reconstruction, and may keep part of the boundary. A larger repeat or a further search may find a weaker cut. Our energies of conducting compounds' boundaries have no lab check, as we found no usable measurement."}], "members": [{"member": "MoP", "r²SCAN": 1.093, "PBEsol": 1.013, "RPBE": 0.965}, {"member": "TaN", "r²SCAN": 2.446, "PBEsol": 2.506, "RPBE": 2.174}, {"member": "WC", "r²SCAN": 2.801, "PBEsol": 2.684, "RPBE": 2.52}], "agreement": {"margin": 0.02, "all methods": {"on_each_member's_sign": {"agree": 3, "disagree": 0}, "on_each_pair's_order": {"agree": 3, "disagree": 0}}, "PBEsol against r²SCAN": {"on_each_member's_sign": {"agree": 3, "disagree": 0}, "on_each_pair's_order": {"agree": 3, "disagree": 0}, "mean_difference": -0.0457, "mean_absolute_difference_as_percent_of_the_mean_size": 4.1, "mean_absolute_difference_in_changes_between_members_as_percent_of_their_mean_size": 10.4}, "RPBE against r²SCAN": {"on_each_member's_sign": {"agree": 3, "disagree": 0}, "on_each_pair's_order": {"agree": 3, "disagree": 0}, "mean_difference": -0.227, "mean_absolute_difference_as_percent_of_the_mean_size": 10.7, "mean_absolute_difference_in_changes_between_members_as_percent_of_their_mean_size": 9.0}}}, {"quantity": "the work of separation, in J/m²", "methods_and_checks": [{"for": ["MoP", "TaN"], "about": "DFT at 0 K in the DFT code, on the lowest form that a search with potentials found, but for any that was set aside. r²SCAN relaxed it, and PBEsol and RPBE are single points, scaled to their own bulk volumes. The boundary has the crystal's own composition. The parted faces keep the boundary's repeat, or a small multiple of it, with no larger reconstruction, and may keep part of the boundary. A larger repeat or a further search may find a weaker cut. Our energies of conducting compounds' boundaries have no lab check, as we found no usable measurement."}, {"for": ["WC"], "about": "DFT at 0 K in the DFT code, on the lowest form that a search with potentials found, but for any that was set aside. r²SCAN relaxed it, and PBEsol and RPBE are single points, scaled to their own bulk volumes. The boundary has the crystal's own composition. The parted faces keep the boundary's repeat, with no larger reconstruction, and may keep part of the boundary. A larger repeat or a further search may find a weaker cut. Our energies of conducting compounds' boundaries have no lab check, as we found no usable measurement."}], "members": [{"member": "MoP", "r²SCAN": 3.73, "PBEsol": 4.23, "RPBE": 3.09}, {"member": "TaN", "r²SCAN": 4.64, "PBEsol": 4.76, "RPBE": 3.7}, {"member": "WC", "r²SCAN": 6.26, "PBEsol": 6.74, "RPBE": 5.45}], "agreement": {"margin": 0.04, "all methods": {"on_each_member's_sign": {"agree": 3, "disagree": 0}, "on_each_pair's_order": {"agree": 3, "disagree": 0}}, "PBEsol against r²SCAN": {"on_each_member's_sign": {"agree": 3, "disagree": 0}, "on_each_pair's_order": {"agree": 3, "disagree": 0}, "mean_difference": 0.367, "mean_absolute_difference_as_percent_of_the_mean_size": 7.5, "mean_absolute_difference_in_changes_between_members_as_percent_of_their_mean_size": 15.0}, "RPBE against r²SCAN": {"on_each_member's_sign": {"agree": 3, "disagree": 0}, "on_each_pair's_order": {"agree": 3, "disagree": 0}, "mean_difference": -0.797, "mean_absolute_difference_as_percent_of_the_mean_size": 16.3, "mean_absolute_difference_in_changes_between_members_as_percent_of_their_mean_size": 11.9}}}, {"quantity": "the excess volume, in Å³/Å²", "methods_and_checks": [{"for": ["MoP", "TaN"], "about": "DFT at 0 K in the DFT code, on the lowest form that a search with potentials found, but for any that was set aside. r²SCAN relaxed it, and PBEsol and RPBE are single points, scaled to their own bulk volumes. The boundary has the crystal's own composition. The parted faces keep the boundary's repeat, or a small multiple of it, with no larger reconstruction, and may keep part of the boundary. A larger repeat or a further search may find a weaker cut. Our energies of conducting compounds' boundaries have no lab check, as we found no usable measurement."}, {"for": ["WC"], "about": "DFT at 0 K in the DFT code, on the lowest form that a search with potentials found, but for any that was set aside. r²SCAN relaxed it, and PBEsol and RPBE are single points, scaled to their own bulk volumes. The boundary has the crystal's own composition. The parted faces keep the boundary's repeat, with no larger reconstruction, and may keep part of the boundary. A larger repeat or a further search may find a weaker cut. Our energies of conducting compounds' boundaries have no lab check, as we found no usable measurement."}], "members": [{"member": "MoP", "r²SCAN": 0.07}, {"member": "TaN", "r²SCAN": 0.28}, {"member": "WC", "r²SCAN": 0.16}]}]}